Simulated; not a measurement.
{"property": "how strain changes a point defect's energies", "host": "rutile SnO2", "formula": "SnO2", "defect": "Sb on a site of Sn", "symbol": "Sb_Sn", "method": "Plane-wave PAW DFT, in a supercell of 120 sites with one k-point away from Γ, Gaussian smearing of 0.01 eV and no symmetry, at 0 K and without vibrations, dispersion or spin–orbit coupling. Each charge starts from its own lowest site, structure and spin, which a search of many sites, rebonded shapes and random moves had found in r²SCAN and HSE06, without strain and with an older build. HSE06 relaxed the atoms to 0.005 eV/Å without strain, and to 0.01 at each strain of the series. DD-r²SCAN and r²SCAN each moved the atoms again, without strain. Each method has its own lattice and elastic constants, and its cutoff's middle is 510 eV in HSE06, 570 eV in DD-r²SCAN and 570 eV in r²SCAN. DD-r²SCAN is a dielectric-dependent global hybrid on r²SCAN, whose 24.3% of exact exchange is the inverse of r²SCAN's optical permittivity. G₀W₀ gives only the slope of the host's gap, on r²SCAN's orbitals and lattice and among 4×4×4 k-points, and warned that its gap or screening isn't converged. Each relaxed cell was searched for lower electronic states. A strained one starts from the unstrained structure and magnetic order, so another form may come lower under strain. Dipoles come from the stress less the perfect supercell's, averaged over the defect's own symmetry. Charged formation energies have Kumagai and Oba's correction, with r²SCAN's static permittivity and its slope in the strain. Their dipoles take the band edge's own slope, in place of the program's estimated offset.", "known_error": "Against measurements, and as a share of their mean size, HSE06 missed the volumes of 12 dopants in Si, Ge, GaAs and diamond by 20% on average, the pressure shifts of 16 levels in Si, Ge, GaAs and InP by 19%, and the traceless dipoles of 6 defects in Si and diamond by 26%, with every clear sign right. Most of those levels' shifts are largely the band's own. No other host was checked, and so no oxide or nitride.", "definitions": "Strain and stress are positive in tension. The conventional cell's a lies along x and its b in the plane of x and y, and tensors are listed as xx, yy, zz, yz, xz and xy. The elastic dipole is minus the formation energy's slope in the strain, with the atoms' chemical potentials fixed. The relaxation volume is that energy's slope in the pressure, where 1 Å³ is 6.24 meV/GPa. It's the crystal's change of volume at a fixed number of sites. An atom's listed neighbours are only its nearest, and may leave out bonds that are over about a tenth longer. A charged defect's values depend on where its electrons go, and have the Fermi level tied to the valence band's top unless they name the conduction band. Where a strain splits either edge, dipoles and slopes take its mean, while the series takes the highest valence state and the lowest conduction one. Under biaxial strain the crystal is a film on the named plane with a free face, and under uniaxial stress a bar along the named direction with free sides, both by linear elasticity. The values hold only for the printed form and its copies under the host's symmetry. Any form on an unlike site or along an unlike bond wasn't strained, though it can lie close in energy and have slopes of the other sign.", "notes": [], "host_crystal": {"space_group": "P4_2/mnm", "a_b_c_Å": {"HSE06": [4.755, 4.755, 3.188], "DD-r²SCAN": [4.721, 4.721, 3.172], "r²SCAN": [4.76, 4.76, 3.201]}, "volume_per_atom_Å3": {"HSE06": 12.01, "DD-r²SCAN": 11.78, "r²SCAN": 12.08}, "bulk_modulus_GPa": {"HSE06": 206, "DD-r²SCAN": 227, "r²SCAN": 203}, "elastic_constants_in_HSE06_GPa": {"C11": 259, "C12": 173, "C13": 155, "C33": 454, "C44": 101, "C66": 206}, "band_gap_eV": {"HSE06": 2.94, "DD-r²SCAN": 4.32, "r²SCAN": 1.78}, "gap_under_pressure_meV_per_GPa": {"HSE06": 55.0, "DD-r²SCAN": 53.7, "r²SCAN": 53.5, "G₀W₀": 69.0}, "dipole_to_add_per_unit_charge_for_the_conduction_band_in_HSE06_eV": [10.5, 10.5, 15.2, 0.0, 0.0, 0.0]}, "states": [{"charge": 1, "net_spin_μB": 0, "structure_in_HSE06": {"point_group_within_0.1_Å": "mmm", "in_words": "One Sb has 6 O at 1.99 to 2.00 Å, and lies on a site of Sn, which in the perfect crystal has 6 neighbours at a mean 2.06 Å.", "nearest_atoms_Å": ["Sb 0.00 0.00 0.00", "O -1.41 -1.41 0.00", "O -0.90 0.90 1.53", "O 0.90 -0.90 -1.53", "O 0.90 -0.90 1.53", "O 1.41 1.41 0.00", "O -0.90 0.90 -1.53"]}, "Bader_charges_and_volumes_in_HSE06": "Sb +3.12 e and 9.0 Å³; the perfect host's O -1.32 e and 13.1 Å³; the perfect host's Sn +2.64 e and 9.8 Å³", "elastic_dipole_eV": {"HSE06": [-3.6, -3.6, -4.0, 0.0, 0.0, -2.5], "DD-r²SCAN": [-4.1, -4.1, -4.3, 0.0, 0.0, -2.5], "r²SCAN": [-3.6, -3.6, -3.7, 0.0, 0.0, -2.4]}, "relaxation_volume_Å3": {"HSE06": -2.9, "DD-r²SCAN": -2.9, "r²SCAN": -2.8}, "relaxation_volume_with_the_Fermi_level_at_the_conduction_band_Å3": {"HSE06": 5.9, "DD-r²SCAN": 5.7, "r²SCAN": 5.7}, "slopes_of_the_formation_energy": {"meV_per_%_of_biaxial_strain": {"(0 0 1)": {"HSE06": 45, "DD-r²SCAN": 52, "r²SCAN": 46}}, "meV_per_%_of_strain_under_uniaxial_stress": {"[1 0 0]": {"HSE06": 9, "DD-r²SCAN": 10, "r²SCAN": 9}}}}], "agreement_of_the_methods": "Each of the defect's volumes and slopes has 3 methods. Of the 4 that aren't close to zero, they agree on every sign, and their range is a median 8% of the largest size.", "series_in_HSE06": {"hydrostatic_pressure": {"volume_change_%": [-1.5, 0.0, 1.5], "pressure_GPa": [3.22, 0.0, -2.96], "band_gap_eV": [3.117, 2.944, 2.778], "charge_+1": {"change_in_formation_energy_meV": [-56, 0, 53], "the_same_at_the_conduction_band_meV": [117, 0, -113], "mean_distance_from_Sb_to_its_6_nearest_O_Å": [1.985, 1.993, 2.001]}}, "biaxial_strain_on_(0 0 1)": {"strain_%": [-2.0, -1.0, 0.0, 1.0, 2.0], "stress_GPa": [-6.99, -3.38, 0.0, 3.14, 6.02], "volume_change_per_unit_strain": 1.32, "band_gap_eV": [3.184, 3.058, 2.944, 2.844, 2.76], "rise_of_the_valence_top_beyond_its_mean_slope_meV": [-8, -2, 0, -2, -9], "charge_+1": {"change_in_formation_energy_meV": [-102, -47, 0, 40, 69], "the_same_at_the_conduction_band_meV": [138, 67, 0, -61, -115], "mean_distance_from_Sb_to_its_6_nearest_O_Å": [1.981, 1.987, 1.993, 1.998, 2.004]}}, "uniaxial_stress_along_[1 0 0]": {"strain_%": [-1.0, 0.0, 1.0], "stress_GPa": [-1.34, 0.0, 1.36], "volume_change_per_unit_strain": 0.27, "band_gap_eV": [2.968, 2.944, 2.923], "charge_+1": {"change_in_formation_energy_meV": [-11, 0, 7], "the_same_at_the_conduction_band_meV": [13, 0, -14], "mean_distance_from_Sb_to_its_6_nearest_O_Å": [1.992, 1.993, 1.994]}}}, "run_times": ["HSE06 relaxation and search for lower states of the perfect supercell, in the DFT code (120 atoms): 27 s on one H200.", "HSE06 relaxation and search for lower states, in the DFT code (120 atoms): 23 s on one H100.", "HSE06 relaxations and searches for lower states under strain of the perfect supercell, in the DFT code, 2 runs (120 atoms): 42 to 43 s each on one H200.", "HSE06 relaxations and searches for lower states under strain of the perfect supercell, in the DFT code (120 atoms): 67 s on one H100.", "HSE06 relaxations and searches for lower states under strain, in the DFT code (120 atoms): 138 s on one H100.", "DD-r²SCAN relaxation and search for lower states of the perfect supercell, in the DFT code (120 atoms): 31 s on one H200.", "DD-r²SCAN relaxation and search for lower states, in the DFT code (120 atoms): 31 s on one H100.", "r²SCAN relaxation and search for lower states of the perfect supercell, in the DFT code (120 atoms): 69 s on 8 vCPUs (AMD EPYC).", "r²SCAN relaxation and search for lower states, in the DFT code (120 atoms): 119 s on 8 vCPUs (AMD EPYC 9755)."]}